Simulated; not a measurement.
{"series": "A film of a wurtzite-type crystal (0001), 8 cation planes thick, at the polar bulk's lattice, between Al(111) electrodes, polarised upwards, with one N vacancy in the layer of cation plane 2", "what_changes": "the film", "about": "These values are gathered from the members' own records, and the series may have further members that aren't given here. A pair of members is compared in the methods that have both. The methods disagree on it if two put it in opposite orders, each by more than any stated margin, and it's otherwise too close to tell if one is within that margin. Signs are counted likewise. A percentage is null where the mean size is within the margin. Agreement between methods doesn't show that they're right.", "quantities": [{"quantity": "the energy to make the defect, in eV, against half of N₂", "methods_and_checks": ["Each is a shorted, periodic stack at 0 K, relaxed in r²SCAN+rVV10 in VASP from one domain, with interfaces that the learned potential PET-MAD proposed. The other methods are single points on that structure. The electrodes are strained onto the film, by amounts and in cells that can differ between members. An alloy is one ordered arrangement. A stack with an electrode of pure Fe, Co or Ni has collinear spin, and any other has no spin, even if it's magnetic. A defect can trade electrons with the electrodes, and a charged one is then a sheet of charge, which can cost more than a dilute one would. These energies have no measured values to be checked against. Faces of nearly the same energy can have very different barriers, and the search can miss a lower one. Between HfO₂, Hf₀.₅Zr₀.₅O₂ and ZrO₂ on one electrode, beyond the usual shift between those films, 30% of the barriers differed by over 0.25 eV (14% of their mean), and the worst by 2.5 eV, which can reverse the change on switching. So such a difference may come from the face that was found, and not from the film or electrode."], "members": [{"member": "AlN", "note": "There is one in 58 Å², and the emptied site is 1.9 Å above the bottom cation plane. Its cell has 58 Å², with an electrode strained by up to 3%. It has doubts on a distorted electrode.", "r²SCAN+rVV10": 5.68, "PBEsol": 4.97, "LDA": 5.49, "RPBE": 4.44}, {"member": "Al₀.₆₇Sc₀.₃₃N", "note": "There is one in 55 Å², and the emptied site is 2.1 Å above the bottom cation plane. Its cell has 55 Å², with an electrode strained by up to 1%. It has doubts on a distorted electrode.", "r²SCAN+rVV10": 4.53, "PBEsol": 3.97, "LDA": 4.49, "RPBE": 3.28}], "agreement": {"margin": 0.05, "all methods": {"on_each_member's_sign": {"agree": 2, "disagree": 0}, "on_each_pair's_order": {"agree": 1, "disagree": 0}}, "PBEsol against r²SCAN+rVV10": {"on_each_member's_sign": {"agree": 2, "disagree": 0}, "on_each_pair's_order": {"agree": 1, "disagree": 0}, "mean_difference": -0.635, "mean_absolute_difference_as_percent_of_the_mean_size": 12.4, "mean_absolute_difference_in_changes_between_members_as_percent_of_their_mean_size": 13.0}, "LDA against r²SCAN+rVV10": {"on_each_member's_sign": {"agree": 2, "disagree": 0}, "on_each_pair's_order": {"agree": 1, "disagree": 0}, "mean_difference": -0.115, "mean_absolute_difference_as_percent_of_the_mean_size": 2.3, "mean_absolute_difference_in_changes_between_members_as_percent_of_their_mean_size": 13.0}, "RPBE against r²SCAN+rVV10": {"on_each_member's_sign": {"agree": 2, "disagree": 0}, "on_each_pair's_order": {"agree": 1, "disagree": 0}, "mean_difference": -1.24, "mean_absolute_difference_as_percent_of_the_mean_size": 24.4, "mean_absolute_difference_in_changes_between_members_as_percent_of_their_mean_size": 0.9}}}]}